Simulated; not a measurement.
{"material": "I4/mmm Ba₃In₂O₆(001) on Fddd SrN₆(001)", "family": "junctions of semiconductors and insulators", "design": {"substrate": "SrN6", "film": "Ba3In2O6", "fit": 1}, "method": "One abrupt interface between two stoichiometric slabs in vacuum, at 0 K, with the film strained to the substrate. Indices are on the axes of each space group's standard setting. Each crystal was relaxed beforehand in r²SCAN+rVV10 in VASP. The learned potential PET-MAD ranked its faces and endings, and with D3 chose the arrangement, and but for magnetic metals and some other magnets set the film's thinning and inner displacements and each slab's far face, which DFT holds as they are. r²SCAN+rVV10 in our DFT code (PAW, 480 eV, dipole correction) relaxed up to 6 Å on each side of the interface, and the same atoms of each slab alone, for up to three pairs of endings. The values are those of the pair with the highest work of separation less the cost of its two cuts, which is the potential's less what the bare slabs gain in DFT. Band edges are those of the unstrained bulk crystals in HSE06, plus any spin–orbit shift from r²SCAN in VASP, lined up by the atoms' potentials in each slab's middle, and followed to the interface along any field there.", "check_against_measurements": {"summary": "The valence offsets were compared with published measurements on 103 pairs, whatever face was measured, and the conduction offsets on 40, many of them derived from measured gaps. They were 0.91 and 0.93 eV off (root mean square). Half of the valence offsets were within 0.38 eV, but 19 missed by over 1 eV, and the worst by 3.9 eV. Sorted afterwards, those with a face that is said to be made neutral by a partly filled plane, or with a warning of a field, did no better than predicting no change, and those with a gap of over 6 eV were about 1.2 eV off. The work and the dipole are unchecked. About a fifth of the library was added after this comparison: most of its magnets, ordered alloys and semimetals, every crystal of over 24 atoms, and those with Pr, Nd or a noble gas.", "properties": {"valence offset": {"bar": "missed, with a mean error in a change of 0.92 eV, against a bar of 0.35 and 1.76 for predicting no change", "least_change_taken_as_resolved": "0.95 eV"}, "conduction offset": {"bar": "missed, with a mean error in a change of 0.70 eV, against a bar of 0.35 and 1.42 for predicting no change", "least_change_taken_as_resolved": "0.95 eV"}}}, "known_limit": "Our DFT code often warns that a k-mesh, which is shifted off Γ, lacks the crystal's symmetry. For 107 bulk crystals with that warning, the HSE06 gaps were within 0.1 eV of VASP's. Its effect on the slabs is untested.", "warnings": ["Nothing tests how far the two crystals would react in time, or whether this interface could be grown. Other faces, endings or oxygen contents can give very different values."], "caution": "Some of these results are doubtful; see the notes after them.", "substrate": {"formula": "SrN6", "space_group": "Fddd", "lattice_lengths_A": [6.105, 11.567, 11.611], "face": "(001)", "cells_in_the_ending": 1, "outer_planes_before_relaxing": "N₃, Sr at 1.5 Å, N₆ at 2.9 Å (the cut goes through a plane of N₆, and leaves it partly filled, with N₃)", "on_the_relaxed_bare_face": "each element's outermost atom lies at a depth of 0.0 Å for N and 1.4 Å for Sr", "hse06_gap_eV": 4.91, "r2scan_rvv10_gap_without_spin_orbit_coupling_eV": 4.04, "spin_orbit_coupling_included": true, "bare_ionisation_energy_eV": 7.55, "bare_electron_affinity_eV": 2.64}, "film": {"formula": "Ba3In2O6", "space_group": "I4/mmm", "lattice_lengths_A": [4.193, 4.193, 21.545], "face": "(001)", "cells_in_the_ending": 1, "outer_planes_before_relaxing": "O, Ba at 0.3 Å, In at 2.1 Å, O₂ at 2.5 Å", "on_the_relaxed_bare_face": "each element's outermost atom lies at a depth of 0.0 Å for O, 0.3 Å for Ba and 2.0 Å for In", "note": "The lattice lengths are the unstrained crystal's, and the bare levels the strained film's.", "hse06_gap_eV": 2.12, "r2scan_rvv10_gap_without_spin_orbit_coupling_eV": 1.33, "spin_orbit_coupling_included": true, "bare_ionisation_energy_eV": 4.99, "bare_electron_affinity_eV": 2.87}, "fit": "4 cells of Ba₃In₂O₆(001) on 2 of SrN₆(001), with [1-10] along [100], in 70.6 Å² and 230 atoms; the film is strained by +3.0% and −2.5% in the plane and +0.0% along its normal", "values": {"valence_offset_eV": 1.24, "conduction_offset_eV": -1.56, "work_of_separation_J_per_m2": 0.39, "shortest_distance_across_A": 2.54, "interface_dipole_eV": -1.33, "alignment": "straddling (type I), with the lower conduction edge in Ba₃In₂O₆ and the higher valence edge in Ba₃In₂O₆"}, "standard_errors": {}, "definitions": {"valence_offset_eV": "The film's valence edge less the substrate's.", "conduction_offset_eV": "The film's conduction edge less the substrate's.", "work_of_separation_J_per_m2": "The energy to part the interface into two relaxed slabs, with the film still strained.", "shortest_distance_across_A": "The shortest distance between an atom of the substrate and one of the film.", "interface_dipole_eV": "How far joining raises the film's levels against the substrate's, from where a common vacuum level puts them."}, "search": ["the learned potential PET-MAD, with D3's dispersion, relaxed 32 placings of 2 pairs of endings, and has a work of separation of 0.37 J/m² for this one", "SrN₆ ends, before relaxing and in one cell of its face, in N₃, Sr at 1.5 Å, N₆ at 2.9 Å (the cut goes through a plane of N₆, and leaves it partly filled, with N₃)", "Ba₃In₂O₆ ends, before relaxing and in one cell of its face, in O, Ba at 0.3 Å, In at 2.1 Å, O₂ at 2.5 Å"], "other_endings": ["in the same DFT with SrN₆ ending in another arrangement of the same planes, which ranks 0.06 J/m² behind: valence offset +2.88 eV, conduction offset +0.08 eV, dipole −0.19 eV and work of separation 0.29 J/m², with a bare ionisation energy of 8.05 eV for SrN₆ and Ba–N nearest across (its joined cell's furthest atom, of N, moved 1.38 Å; less sure, for a rearranged joined cell)"], "bonding": "shortest distance across 2.54 Å (O–Sr, the film's atom first); contacts within 1.17 times their covalent radii and 0.7 Å of both atoms' shortest: O–Sr 1.4 per nm² at 2.54 Å, Ba–N 8.5 per nm² at 2.82–3.26 Å", "structure": {"cell_A": [[6.105, 0.0, 0.0], [0.0, 11.567, 0.0], [0.0, 0.0, 67.2]], "symbols": "N N N Sr N N N N N N Sr N N N N N N Sr N N N N N N Sr N N N N N N Sr N N N N N N Sr N N N N N N Sr N N N N N N Sr N N N N N N Sr N N N N N N Sr N N N N N N Sr N N N N N N Sr N N N N N N Sr N N N N N N Sr N N N O Ba In O O Ba O O In Ba O O Ba In O O Ba O O In Ba O O Ba In O O Ba O O In Ba O O Ba In O O Ba O O In Ba O O Ba In O O Ba O O In Ba O O Ba In O O Ba O O In Ba O O Ba In O O Ba O O In Ba O O Ba In O O Ba O O In Ba O O Ba In O O Ba O O In Ba O O Ba In O O Ba O O In Ba O O Ba In O O Ba O O In Ba O O Ba In O O Ba O O In Ba O", "substrate_atoms": 98, "positions_from_the_learned_potential_A": [[2.06, 3.95, 7.46], [0.96, 1.89, 7.49], [1.51, 2.92, 7.48], [6.1, 0.01, 8.91], [2.15, 0.74, 10.32], [0.9, 5.04, 10.32], [3.05, 11.56, 10.34], [4.57, 2.89, 10.33], [5.46, 2.13, 10.36], [3.69, 3.66, 10.33], [1.53, 2.89, 11.8], [5.47, 3.66, 13.24], [3.69, 2.12, 13.24], [4.58, 2.89, 13.26], [6.1, 0.0, 13.26], [2.16, 5.01, 13.27], [0.89, 0.77, 13.27], [3.05, 0.0, 14.71], [5.22, 0.77, 16.14], [3.94, 5.01, 16.14], [6.1, 0.0, 16.16], [1.53, 2.89, 16.16], [2.41, 2.12, 16.18], [0.64, 3.66, 16.18], [4.58, 2.89, 17.61], [2.41, 3.66, 19.04], [0.64, 2.12, 19.04], [1.53, 2.89, 19.06], [3.05, 0.0, 19.06], [5.22, 5.01, 19.08], [3.94, 0.77, 19.08], [6.1, 0.0, 20.51], [2.16, 0.77, 21.95], [0.89, 5.01, 21.95], [3.05, 0.0, 21.96], [4.58, 2.89, 21.96], [5.47, 2.12, 21.98], [3.69, 3.66, 21.98], [1.53, 2.96, 23.4], [5.58, 3.62, 25.29], [3.72, 2.25, 24.9], [4.64, 2.94, 25.11], [6.0, 11.55, 24.7], [2.13, 5.09, 24.84], [0.78, 0.73, 24.6], [2.89, 0.04, 25.93], [1.93, 2.99, 27.43], [1.69, 1.85, 27.32], [2.12, 4.13, 27.57], [5.12, 9.73, 7.46], [4.01, 7.67, 7.49], [4.56, 8.7, 7.48], [3.05, 5.8, 8.91], [5.2, 6.53, 10.32], [3.95, 10.82, 10.32], [6.1, 5.78, 10.34], [1.52, 8.68, 10.33], [2.41, 7.91, 10.36], [0.64, 9.44, 10.33], [4.58, 8.68, 11.8], [2.41, 9.45, 13.24], [0.64, 7.9, 13.24], [1.53, 8.68, 13.26], [3.05, 5.78, 13.26], [5.22, 10.8, 13.27], [3.94, 6.56, 13.27], [6.1, 5.78, 14.71], [2.16, 6.56, 16.14], [0.89, 10.8, 16.14], [3.05, 5.78, 16.16], [4.58, 8.68, 16.16], [5.47, 7.9, 16.18], [3.69, 9.45, 16.18], [1.53, 8.68, 17.61], [5.47, 9.45, 19.04], [3.69, 7.9, 19.04], [4.58, 8.68, 19.06], [6.1, 5.78, 19.06], [2.16, 10.8, 19.08], [0.89, 6.56, 19.08], [3.05, 5.78, 20.51], [5.22, 6.56, 21.95], [3.94, 10.8, 21.95], [6.1, 5.78, 21.96], [1.53, 8.68, 21.96], [2.41, 7.9, 21.98], [0.64, 9.45, 21.98], [4.57, 8.58, 23.45], [2.38, 9.36, 24.8], [0.65, 7.79, 24.92], [1.51, 8.57, 24.88], [3.08, 5.76, 24.97], [5.12, 10.79, 24.83], [4.02, 6.45, 25.12], [0.09, 5.77, 26.78], [4.53, 9.0, 27.49], [5.23, 8.07, 27.47], [3.84, 9.94, 27.53], [0.2, 11.01, 59.74], [3.26, 11.01, 59.42], [0.21, 11.01, 57.68], [4.79, 0.89, 57.29], [4.79, 9.57, 57.29], [3.26, 11.01, 55.48], [4.78, 0.89, 53.67], [4.78, 9.56, 53.67], [0.2, 11.01, 53.28], [3.26, 11.01, 51.53], [0.21, 11.01, 51.2], [3.26, 11.01, 48.99], [0.21, 11.01, 48.65], [3.26, 11.01, 46.9], [4.78, 9.56, 46.51], [4.79, 0.89, 46.51], [0.21, 11.01, 44.7], [4.78, 9.56, 42.9], [4.78, 0.89, 42.9], [3.26, 11.01, 42.51], [0.2, 11.01, 40.76], [3.26, 11.01, 40.43], [0.2, 11.01, 38.22], [3.26, 11.01, 37.88], [0.21, 11.01, 36.13], [4.78, 0.89, 35.74], [4.79, 9.56, 35.74], [3.27, 11.02, 33.96], [4.85, 0.9, 32.26], [4.77, 9.55, 32.06], [0.23, 11.02, 31.85], [3.19, 10.98, 30.07], [0.45, 11.03, 29.8], [0.2, 5.23, 59.74], [3.26, 5.23, 59.42], [0.21, 5.23, 57.68], [4.79, 6.67, 57.29], [4.79, 3.78, 57.29], [3.26, 5.22, 55.48], [4.78, 6.67, 53.67], [4.78, 3.78, 53.67], [0.2, 5.22, 53.28], [3.26, 5.23, 51.53], [0.21, 5.22, 51.2], [3.26, 5.23, 48.99], [0.21, 5.23, 48.65], [3.26, 5.23, 46.9], [4.78, 3.78, 46.51], [4.79, 6.67, 46.51], [0.21, 5.23, 44.7], [4.78, 3.78, 42.9], [4.78, 6.67, 42.9], [3.26, 5.22, 42.51], [0.2, 5.23, 40.76], [3.26, 5.22, 40.43], [0.2, 5.23, 38.22], [3.26, 5.23, 37.88], [0.21, 5.23, 36.13], [4.78, 6.67, 35.74], [4.79, 3.78, 35.74], [3.25, 5.21, 33.89], [4.74, 6.65, 32.11], [4.8, 3.81, 32.08], [0.17, 5.23, 31.5], [3.29, 5.35, 29.9], [6.0, 5.49, 29.4], [3.26, 2.34, 59.74], [0.21, 2.33, 59.42], [3.26, 2.34, 57.68], [1.73, 3.78, 57.29], [1.73, 0.89, 57.29], [0.2, 2.33, 55.48], [1.73, 3.78, 53.67], [1.73, 0.89, 53.67], [3.26, 2.33, 53.28], [0.2, 2.33, 51.53], [3.26, 2.33, 51.2], [0.2, 2.33, 48.99], [3.26, 2.33, 48.65], [0.21, 2.33, 46.9], [1.73, 0.89, 46.51], [1.73, 3.78, 46.51], [3.26, 2.33, 44.7], [1.73, 0.89, 42.9], [1.73, 3.78, 42.9], [0.2, 2.33, 42.51], [3.26, 2.33, 40.76], [0.21, 2.33, 40.43], [3.26, 2.33, 38.22], [0.21, 2.33, 37.88], [3.26, 2.33, 36.13], [1.73, 3.78, 35.74], [1.73, 0.89, 35.74], [0.22, 2.37, 33.89], [1.73, 3.78, 31.7], [1.81, 0.92, 32.2], [3.31, 2.33, 31.64], [0.13, 2.1, 29.87], [3.68, 2.0, 29.66], [3.26, 8.12, 59.74], [0.21, 8.12, 59.42], [3.26, 8.12, 57.68], [1.73, 9.56, 57.29], [1.73, 6.67, 57.29], [0.2, 8.12, 55.48], [1.73, 9.56, 53.67], [1.73, 6.67, 53.67], [3.26, 8.12, 53.28], [0.2, 8.12, 51.53], [3.26, 8.12, 51.2], [0.2, 8.12, 48.99], [3.26, 8.12, 48.65], [0.21, 8.12, 46.9], [1.73, 6.67, 46.51], [1.73, 9.56, 46.51], [3.26, 8.12, 44.7], [1.73, 6.67, 42.9], [1.73, 9.56, 42.9], [0.2, 8.12, 42.51], [3.26, 8.12, 40.76], [0.21, 8.12, 40.43], [3.26, 8.12, 38.22], [0.21, 8.12, 37.88], [3.26, 8.12, 36.13], [1.73, 9.56, 35.74], [1.73, 6.67, 35.74], [0.18, 8.08, 33.94], [1.72, 9.55, 32.28], [1.65, 6.61, 32.17], [3.22, 8.09, 31.78], [0.3, 8.26, 30.04], [2.9, 7.99, 29.76]], "relaxed_positions_A": [[2.06, 3.95, 7.46], [0.96, 1.89, 7.49], [1.51, 2.92, 7.48], [6.1, 0.01, 8.91], [2.15, 0.74, 10.32], [0.9, 5.04, 10.32], [3.05, 11.56, 10.34], [4.57, 2.89, 10.33], [5.46, 2.13, 10.36], [3.69, 3.66, 10.33], [1.53, 2.89, 11.8], [5.47, 3.66, 13.24], [3.69, 2.12, 13.24], [4.58, 2.89, 13.26], [6.1, 0.0, 13.26], [2.16, 5.01, 13.27], [0.89, 0.77, 13.27], [3.05, 0.0, 14.71], [5.22, 0.77, 16.14], [3.94, 5.01, 16.14], [6.1, 0.0, 16.16], [1.53, 2.89, 16.16], [2.41, 2.12, 16.18], [0.64, 3.66, 16.18], [4.58, 2.89, 17.61], [2.41, 3.66, 19.04], [0.64, 2.12, 19.04], [1.53, 2.89, 19.06], [3.05, 0.0, 19.06], [5.22, 5.01, 19.08], [3.94, 0.77, 19.08], [6.1, 0.0, 20.51], [2.16, 0.77, 21.95], [0.89, 5.01, 21.95], [3.05, 0.0, 21.96], [4.58, 2.89, 21.96], [5.47, 2.12, 21.98], [3.69, 3.66, 21.98], [1.53, 2.96, 23.41], [5.56, 3.65, 25.23], [3.73, 2.23, 24.84], [4.64, 2.95, 25.05], [5.99, 11.55, 24.67], [2.12, 5.11, 24.77], [0.77, 0.74, 24.56], [2.88, 0.08, 25.95], [1.97, 3.08, 27.35], [1.65, 1.96, 27.22], [2.24, 4.21, 27.5], [5.12, 9.73, 7.46], [4.01, 7.67, 7.49], [4.56, 8.7, 7.48], [3.05, 5.8, 8.91], [5.2, 6.53, 10.32], [3.95, 10.82, 10.32], [6.1, 5.78, 10.34], [1.52, 8.68, 10.33], [2.41, 7.91, 10.36], [0.64, 9.44, 10.33], [4.58, 8.68, 11.8], [2.41, 9.45, 13.24], [0.64, 7.9, 13.24], [1.53, 8.68, 13.26], [3.05, 5.78, 13.26], [5.22, 10.8, 13.27], [3.94, 6.56, 13.27], [6.1, 5.78, 14.71], [2.16, 6.56, 16.14], [0.89, 10.8, 16.14], [3.05, 5.78, 16.16], [4.58, 8.68, 16.16], [5.47, 7.9, 16.18], [3.69, 9.45, 16.18], [1.53, 8.68, 17.61], [5.47, 9.45, 19.04], [3.69, 7.9, 19.04], [4.58, 8.68, 19.06], [6.1, 5.78, 19.06], [2.16, 10.8, 19.08], [0.89, 6.56, 19.08], [3.05, 5.78, 20.51], [5.22, 6.56, 21.95], [3.94, 10.8, 21.95], [6.1, 5.78, 21.96], [1.53, 8.68, 21.96], [2.41, 7.9, 21.98], [0.64, 9.45, 21.98], [4.56, 8.58, 23.47], [2.35, 9.41, 24.8], [0.66, 7.78, 24.88], [1.5, 8.59, 24.86], [3.07, 5.78, 24.93], [5.11, 10.8, 24.79], [4.01, 6.47, 25.12], [0.09, 5.77, 26.8], [4.61, 9.06, 27.43], [5.31, 8.12, 27.41], [3.92, 10.0, 27.49], [0.23, 11.01, 59.67], [3.29, 11.01, 59.35], [0.23, 11.01, 57.61], [4.81, 0.88, 57.22], [4.81, 9.56, 57.22], [3.28, 11.01, 55.41], [4.81, 0.88, 53.6], [4.81, 9.56, 53.6], [0.23, 11.0, 53.21], [3.28, 11.01, 51.46], [0.23, 11.0, 51.12], [3.28, 11.01, 48.91], [0.23, 11.01, 48.58], [3.28, 11.01, 46.83], [4.81, 9.56, 46.44], [4.81, 0.88, 46.44], [0.23, 11.01, 44.63], [4.81, 9.56, 42.83], [4.81, 0.88, 42.83], [3.28, 11.0, 42.44], [0.23, 11.01, 40.69], [3.28, 11.0, 40.35], [0.23, 11.01, 38.14], [3.28, 11.01, 37.81], [0.23, 11.01, 36.06], [4.81, 0.88, 35.67], [4.81, 9.56, 35.67], [3.3, 11.02, 33.91], [4.87, 0.89, 32.2], [4.79, 9.55, 32.02], [0.26, 11.02, 31.8], [3.24, 10.95, 30.05], [0.46, 11.01, 29.75], [0.23, 5.23, 59.67], [3.29, 5.22, 59.35], [0.23, 5.22, 57.61], [4.81, 6.67, 57.22], [4.81, 3.78, 57.22], [3.28, 5.22, 55.41], [4.81, 6.67, 53.6], [4.81, 3.77, 53.6], [0.23, 5.22, 53.21], [3.28, 5.22, 51.46], [0.23, 5.22, 51.12], [3.28, 5.22, 48.91], [0.23, 5.22, 48.58], [3.28, 5.22, 46.83], [4.81, 3.78, 46.44], [4.81, 6.67, 46.44], [0.23, 5.22, 44.63], [4.81, 3.78, 42.83], [4.81, 6.67, 42.83], [3.28, 5.22, 42.44], [0.23, 5.22, 40.69], [3.28, 5.22, 40.35], [0.23, 5.22, 38.14], [3.28, 5.22, 37.81], [0.23, 5.22, 36.06], [4.81, 6.67, 35.67], [4.81, 3.78, 35.67], [3.28, 5.2, 33.84], [4.78, 6.64, 32.05], [4.81, 3.8, 32.0], [0.19, 5.22, 31.44], [3.3, 5.37, 29.88], [6.05, 5.49, 29.32], [3.28, 2.34, 59.67], [0.23, 2.33, 59.35], [3.29, 2.33, 57.61], [1.76, 3.77, 57.22], [1.76, 0.89, 57.22], [0.23, 2.33, 55.41], [1.76, 3.78, 53.6], [1.76, 0.88, 53.6], [3.28, 2.33, 53.21], [0.23, 2.33, 51.46], [3.28, 2.33, 51.12], [0.23, 2.33, 48.91], [3.28, 2.33, 48.58], [0.23, 2.33, 46.83], [1.75, 0.88, 46.44], [1.76, 3.78, 46.44], [3.28, 2.33, 44.63], [1.76, 0.88, 42.83], [1.76, 3.77, 42.83], [0.23, 2.33, 42.44], [3.28, 2.33, 40.69], [0.23, 2.33, 40.35], [3.28, 2.33, 38.14], [0.23, 2.33, 37.81], [3.28, 2.33, 36.06], [1.75, 3.78, 35.67], [1.76, 0.88, 35.67], [0.24, 2.37, 33.84], [1.74, 3.77, 31.61], [1.82, 0.92, 32.13], [3.33, 2.32, 31.56], [0.17, 2.1, 29.82], [3.7, 1.96, 29.58], [3.28, 8.12, 59.67], [0.23, 8.11, 59.35], [3.29, 8.12, 57.61], [1.76, 9.56, 57.22], [1.76, 6.67, 57.22], [0.23, 8.11, 55.41], [1.76, 9.56, 53.6], [1.76, 6.67, 53.6], [3.28, 8.11, 53.21], [0.23, 8.11, 51.46], [3.28, 8.11, 51.12], [0.23, 8.11, 48.91], [3.28, 8.11, 48.58], [0.23, 8.11, 46.83], [1.75, 6.67, 46.44], [1.76, 9.56, 46.44], [3.28, 8.11, 44.63], [1.76, 6.67, 42.83], [1.76, 9.56, 42.83], [0.23, 8.11, 42.44], [3.28, 8.11, 40.69], [0.23, 8.11, 40.35], [3.28, 8.11, 38.14], [0.23, 8.11, 37.81], [3.28, 8.11, 36.06], [1.75, 9.56, 35.67], [1.76, 6.67, 35.67], [0.21, 8.07, 33.89], [1.75, 9.55, 32.23], [1.69, 6.6, 32.1], [3.25, 8.09, 31.75], [0.31, 8.25, 30.02], [2.95, 8.02, 29.72]], "largest_force_eV_per_A": 0.013}, "notes_on_the_results": {"warnings": ["SrN₆'s bare levels, and so the dipole, are those of its partly filled plane, and may be far from a real surface's. So may the line-up, where the crystals hardly bond.", "The joined cell has rearranged, moving an atom of N in SrN₆ by 1.7 Å, and another search could end elsewhere."]}, "run_times": ["structure search with the learned potential PET-MAD and D3 (230 atoms): 1,070 s on 16 vCPUs (AMD EPYC).", "r²SCAN+rVV10 potentials and edges of a bulk crystal in our DFT code, 2 runs (11 to 14 atoms): 7 to 12 s each on 16 vCPUs (AMD EPYC).", "HSE06 band edges of a bulk crystal in our DFT code, 2 runs (11 to 14 atoms): 8 to 13 s each on 16 vCPUs (AMD EPYC).", "r²SCAN+rVV10 relaxation of a slab in our DFT code, 6 runs (98 to 230 atoms): 215 to 3,824 s each on 16 vCPUs (AMD EPYC, Intel Xeon).", "r²SCAN+rVV10 single point of a slab in our DFT code, 5 runs (98 to 230 atoms): 47 to 513 s each on 16 vCPUs (Intel Xeon)."]}